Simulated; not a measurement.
{"formula": "Sc5Ir2In4", "space_group": "Pbam", "property": "Bader charges", "method": {"name": "r²SCAN, with Bader's analysis of the density", "program": "our DFT code", "known_error": "In our tests on over 100 crystals, our DFT code's and VASP's mean charges of an element differed by 0.01 e in the median, and by about 0.3 e at most, in perchlorates, where our DFT code's match a calculation with all the electrons."}, "notes": ["Sites are numbered by element in the order of the structure's list, and are given only where an element's atoms differ by 0.05 e or more.", "A Bader charge is not an oxidation state: in a salt it's usually smaller, and in an alloy it also counts how the atoms share the space.", "Our own script averages the atoms' charges, and gives any maximum of the density on a bond between two like atoms of a non-metal or metalloid to those atoms.", "Electrons between the atoms, as in an electride, count as an atom's unless the density has a maximum there.", "The values leave out spin–orbit coupling."], "structure": {"cell": {"a": 7.759, "b": 17.701, "c": 3.28}, "sites": [["Sc", "2a", 0, 0, 0], ["Sc", "4g", 0.1243, 0.4155, 0], ["Sc", "4g", 0.2484, 0.7224, 0], ["Ir", "4h", 0.0336, 0.3056, 0.5], ["In", "4h", 0.0693, 0.8513, 0.5], ["In", "4h", 0.2053, 0.568, 0.5]], "relaxed_in": "r²SCAN", "starting_structure": "a guess, made by putting other elements into another crystal's structure, and relaxing or resizing it with learned potentials"}, "values": {"mean_charges_e": {"Sc": 1.49, "Ir": -2.0, "In": -0.86}, "charges_of_unlike_sites_e": {"Sc1": 1.34, "Sc2": 1.46, "Sc3": 1.58, "In1": -0.71, "In2": -1.0}, "mean_basin_volumes_Å3": {"Sc": 11.9, "Ir": 26.7, "In": 28.1}}, "ground_state": {"method": "r²SCAN", "program": "our DFT code", "energy_above_hull_meV_per_atom": 0, "magnetic_order": "none"}, "run_times": {"this_property": ["Our DFT code, r²SCAN single point with Bader charges (22 atoms, 200 k-points): 52 s on 16 vCPUs (Intel Xeon)."]}}